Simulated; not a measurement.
{"property": "how strain changes a point defect's energies", "host": "β-Ga2O3", "formula": "Ga2O3", "defect": "Pd on a site of Ga", "symbol": "Pd_Ga", "method": "Plane-wave PAW DFT, in a supercell of 170 sites with one k-point away from Γ, Gaussian smearing of 0.01 eV and no symmetry, at 0 K and without vibrations, dispersion or spin–orbit coupling. Each charge starts from its own lowest site, structure and spin, which a search of many sites, rebonded shapes and random moves had found in r²SCAN and HSE06, without strain. HSE06 relaxed the atoms to 0.005 eV/Å without strain, and to 0.01 at each strain of the series. DD-r²SCAN and r²SCAN each moved the atoms again, without strain. Each method has its own lattice and elastic constants, and its cutoff's middle is 510 eV in HSE06, 570 eV in DD-r²SCAN and 570 eV in r²SCAN. DD-r²SCAN is a dielectric-dependent global hybrid on r²SCAN, whose 26.5% of exact exchange is the inverse of r²SCAN's optical permittivity. G₀W₀ gives only the slope of the host's gap, on r²SCAN's orbitals and lattice and among 4×2×2 k-points, and warned that its gap or screening isn't converged. Each relaxed cell was searched for lower electronic states, with an open shell's net spin held. A strained one starts from the unstrained structure and magnetic order, so another form may come lower under strain. Dipoles come from the stress less the perfect supercell's, averaged over the defect's own symmetry. Charged formation energies have Kumagai and Oba's correction, with r²SCAN's static permittivity and its slope in the strain. Their dipoles take the band edge's own slope, in place of the program's estimated offset.", "known_error": "Against measurements, and as a share of their mean size, HSE06 missed the volumes of 12 dopants in Si, Ge, GaAs and diamond by 20% on average, the pressure shifts of 16 levels in Si, Ge, GaAs and InP by 19%, and the traceless dipoles of 6 defects in Si and diamond by 26%, with every clear sign right. Most of those levels' shifts are largely the band's own. No other host was checked, and so no oxide or nitride.", "definitions": "Strain and stress are positive in tension. The conventional cell's a lies along x and its b in the plane of x and y, and tensors are listed as xx, yy, zz, yz, xz and xy. The elastic dipole is minus the formation energy's slope in the strain, with the atoms' chemical potentials fixed. The relaxation volume is that energy's slope in the pressure, where 1 Å³ is 6.24 meV/GPa. It's the crystal's change of volume at a fixed number of sites. An atom's listed neighbours are only its nearest, and may leave out bonds that are over about a tenth longer. A charged defect's values depend on where its electrons go, and have the Fermi level tied to the valence band's top unless they name the conduction band. Where a strain splits either edge, dipoles and slopes take its mean, while the series takes the highest valence state and the lowest conduction one. Under biaxial strain the crystal is a film on the named plane with a free face, and under uniaxial stress a bar along the named direction with free sides, both by linear elasticity. The values hold only for the printed form and its copies under the host's symmetry. Any form on an unlike site or along an unlike bond wasn't strained, though it can lie close in energy and have slopes of the other sign.", "notes": ["All the methods share a supercell and k-point that needn't have the host's symmetry. Where an unpaired electron has nearly equal orbitals to choose from, that can pick one or turn the dipole."], "host_crystal": {"space_group": "C2/m", "a_b_c_Å": {"HSE06": [12.279, 3.042, 5.808], "DD-r²SCAN": [12.163, 3.017, 5.77], "r²SCAN": [12.256, 3.04, 5.809]}, "β_in_HSE06_degrees": 103.8, "volume_per_atom_Å3": {"HSE06": 10.53, "DD-r²SCAN": 10.28, "r²SCAN": 10.51}, "bulk_modulus_GPa": {"HSE06": 181, "DD-r²SCAN": 197, "r²SCAN": 181}, "elastic_constants_in_HSE06_GPa": {"C11": 246, "C12": 127, "C13": 135, "C15": -19, "C22": 357, "C23": 81, "C25": 14, "C33": 358, "C35": 8, "C44": 52, "C46": 18, "C55": 76, "C66": 99}, "band_gap_eV": {"HSE06": 4.19, "DD-r²SCAN": 5.74, "r²SCAN": 3.02}, "gap_under_pressure_meV_per_GPa": {"HSE06": 46.3, "DD-r²SCAN": 44.7, "r²SCAN": 45.0, "G₀W₀": 53.8}, "dipole_to_add_per_unit_charge_for_the_conduction_band_in_HSE06_eV": [8.4, 7.8, 9.0, 0.0, -0.6, 0.0]}, "states": [{"charge": 1, "net_spin_μB": 0, "structure_in_HSE06": {"point_group_within_0.1_Å": "m", "in_words": "One Pd has 6 O at 1.97 to 2.01 Å, and lies on a site of Ga, which in the perfect crystal has 6 neighbours at a mean 2.00 Å.", "nearest_atoms_Å": ["Pd 0.00 0.00 0.00", "O -1.89 0.00 -0.57", "O 1.92 0.00 0.45", "O -0.33 -1.52 1.22", "O -0.33 1.52 1.23", "O 0.16 1.51 -1.32", "O 0.16 -1.51 -1.32"]}, "Bader_charges_and_volumes_in_HSE06": "Pd +1.60 e and 10.5 Å³; the perfect host's Ga +2.01 e and 7.7 Å³; the perfect host's O -1.34 e and 12.4 Å³", "elastic_dipole_eV": {"HSE06": [0.3, 2.4, 1.7, 0.0, 0.7, 0.0], "DD-r²SCAN": [0.6, 2.8, 2.0, 0.0, 0.9, 0.0], "r²SCAN": [0.7, 3.1, 2.6, 0.0, 0.6, 0.0]}, "relaxation_volume_Å3": {"HSE06": 1.2, "DD-r²SCAN": 1.3, "r²SCAN": 1.7}, "relaxation_volume_with_the_Fermi_level_at_the_conduction_band_Å3": {"HSE06": 8.6, "DD-r²SCAN": 8.5, "r²SCAN": 8.9}, "slopes_of_the_formation_energy": {"meV_per_%_of_biaxial_strain": {"(0 0 1)": {"HSE06": -17, "DD-r²SCAN": -23, "r²SCAN": -22}}, "meV_per_%_of_strain_under_uniaxial_stress": {"[1 0 0]": {"HSE06": 7, "DD-r²SCAN": 6, "r²SCAN": 8}}}}, {"charge": 0, "net_spin_μB": 1, "structure_in_HSE06": {"point_group_within_0.04_Å": "1", "in_words": "One Pd has 6 O at 2.00 to 2.23 Å, and lies on a site of Ga, which in the perfect crystal has 6 neighbours at a mean 2.00 Å. The largest moments, in μB, are 0.62 on Pd, 0.15 on O and 0.12 on O.", "nearest_atoms_Å": ["Pd 0.00 0.00 0.00", "O 1.95 0.00 0.45", "O -1.90 0.02 -0.63", "O -0.34 1.58 1.21", "O 0.16 -1.56 -1.34", "O -0.43 -1.68 1.30", "O 0.15 1.70 -1.45"]}, "Bader_charges_and_volumes_in_HSE06": "Pd +1.37 e and 11.8 Å³", "elastic_dipole_eV": {"HSE06": [3.0, 7.4, 5.1, -2.2, 0.5, -0.5], "DD-r²SCAN": [3.4, 8.2, 5.7, -2.2, 0.5, -0.5], "r²SCAN": [3.3, 8.0, 5.5, -2.0, 0.4, -0.4]}, "relaxation_volume_Å3": {"HSE06": 4.3, "DD-r²SCAN": 4.4, "r²SCAN": 4.7}, "slopes_of_the_formation_energy": {"meV_per_%_of_biaxial_strain": {"(0 0 1)": {"HSE06": -73, "DD-r²SCAN": -81, "r²SCAN": -79}}, "meV_per_%_of_strain_under_uniaxial_stress": {"[1 0 0]": {"HSE06": 7, "DD-r²SCAN": 6, "r²SCAN": 7}}}}, {"charge": -1, "net_spin_μB": 2, "structure_in_HSE06": {"point_group_within_0.04_Å": "m", "in_words": "One Pd has 6 O at 2.12 to 2.24 Å, and lies on a site of Ga, which in the perfect crystal has 6 neighbours at a mean 2.00 Å. The largest moments, in μB, are 1.41 on Pd, 0.10 on O and 0.10 on O.", "nearest_atoms_Å": ["Pd 0.00 0.00 0.00", "O -2.08 0.00 -0.43", "O 0.45 1.71 -1.26", "O 0.45 -1.71 -1.25", "O 2.03 0.00 0.78", "O -0.14 -1.69 1.46", "O -0.14 1.69 1.46"]}, "Bader_charges_and_volumes_in_HSE06": "Pd +1.10 e and 13.4 Å³", "elastic_dipole_eV": {"HSE06": [9.6, 11.7, 9.4, 0.0, 0.8, 0.0], "DD-r²SCAN": [10.3, 12.8, 10.4, 0.0, 0.7, 0.0], "r²SCAN": [9.7, 11.9, 9.4, 0.0, 0.8, 0.0]}, "relaxation_volume_Å3": {"HSE06": 9.0, "DD-r²SCAN": 9.0, "r²SCAN": 9.1}, "relaxation_volume_with_the_Fermi_level_at_the_conduction_band_Å3": {"HSE06": 1.6, "DD-r²SCAN": 1.8, "r²SCAN": 1.9}, "slopes_of_the_formation_energy": {"meV_per_%_of_biaxial_strain": {"(0 0 1)": {"HSE06": -157, "DD-r²SCAN": -166, "r²SCAN": -159}}, "meV_per_%_of_strain_under_uniaxial_stress": {"[1 0 0]": {"HSE06": -35, "DD-r²SCAN": -35, "r²SCAN": -34}}}}], "levels": [{"transition": "(+1/0)", "above_the_valence_band_eV": {"HSE06": 2.41, "DD-r²SCAN": 2.97, "r²SCAN": 1.76}, "growth_of_its_distance_from_the_valence_band_meV_per_GPa": {"HSE06": 19, "DD-r²SCAN": 19, "r²SCAN": 19}, "growth_of_its_distance_from_the_conduction_band_meV_per_GPa": {"HSE06": 27, "DD-r²SCAN": 26, "r²SCAN": 26}}, {"transition": "(0/-1)", "above_the_valence_band_eV": {"HSE06": 3.13, "DD-r²SCAN": 3.63, "r²SCAN": 2.44}, "growth_of_its_distance_from_the_valence_band_meV_per_GPa": {"HSE06": 30, "DD-r²SCAN": 29, "r²SCAN": 28}, "growth_of_its_distance_from_the_conduction_band_meV_per_GPa": {"HSE06": 17, "DD-r²SCAN": 16, "r²SCAN": 17}}], "agreement_of_the_methods": "Each of the defect's volumes and slopes has 3 methods. Of the 14 that aren't close to zero, they agree on every sign, and their range is a median 6% of the largest size. They agree on the order of the charges' volumes.", "series_in_HSE06": {"hydrostatic_pressure": {"volume_change_%": [-1.5, 0.0, 1.5], "pressure_GPa": [2.8, 0.0, -2.63], "band_gap_eV": [4.316, 4.19, 4.065], "charge_+1": {"change_in_formation_energy_meV": [21, 0, -21], "the_same_at_the_conduction_band_meV": [147, 0, -146], "mean_distance_from_Pd_to_its_6_nearest_O_Å": [1.98, 1.987, 1.994]}, "charge_0": {"change_in_formation_energy_meV": [73, 0, -71], "mean_distance_from_Pd_to_its_6_nearest_O_Å": [2.071, 2.08, 2.089]}, "charge_-1": {"change_in_formation_energy_meV": [153, 0, -152], "mean_distance_from_Pd_to_its_6_nearest_O_Å": [2.174, 2.184, 2.194]}, "(+1/0)_above_the_valence_band_eV": [2.464, 2.412, 2.361], "(0/-1)_above_the_valence_band_eV": [3.214, 3.135, 3.054]}, "biaxial_strain_on_(0 0 1)": {"strain_%": [-2.0, -1.0, 0.0, 1.0, 2.0], "stress_GPa": [-7.17, -3.62, 0.0, 3.62, 7.17], "volume_change_per_unit_strain": 1.39, "band_gap_eV": [4.386, 4.293, 4.19, 4.038, 3.861], "rise_of_the_valence_top_beyond_its_mean_slope_meV": [-2, -1, 0, 41, 98], "charge_+1": {"change_in_formation_energy_meV": [28, 16, 0, 21, 57], "the_same_at_the_conduction_band_meV": [224, 119, 0, -131, -272], "mean_distance_from_Pd_to_its_6_nearest_O_Å": [1.974, 1.98, 1.987, 1.994, 2.001]}, "charge_0": {"change_in_formation_energy_meV": [141, 72, 0, -74, -151], "mean_distance_from_Pd_to_its_6_nearest_O_Å": [2.063, 2.071, 2.08, 2.088, 2.097]}, "charge_-1": {"change_in_formation_energy_meV": [293, 152, 0, -202, -427], "mean_distance_from_Pd_to_its_6_nearest_O_Å": [2.165, 2.174, 2.184, 2.194, 2.205]}, "(+1/0)_above_the_valence_band_eV": [2.525, 2.467, 2.412, 2.316, 2.203], "(0/-1)_above_the_valence_band_eV": [3.287, 3.215, 3.135, 3.007, 2.859]}, "uniaxial_stress_along_[1 0 0]": {"strain_%": [-1.0, 0.0, 1.0], "stress_GPa": [-1.6, 0.0, 1.59], "volume_change_per_unit_strain": 0.39, "band_gap_eV": [4.221, 4.19, 4.157], "charge_+1": {"change_in_formation_energy_meV": [-7, 0, 9], "the_same_at_the_conduction_band_meV": [24, 0, -24], "mean_distance_from_Pd_to_its_6_nearest_O_Å": [1.985, 1.987, 1.988]}, "charge_0": {"change_in_formation_energy_meV": [-7, 0, 6], "mean_distance_from_Pd_to_its_6_nearest_O_Å": [2.078, 2.08, 2.081]}, "charge_-1": {"change_in_formation_energy_meV": [34, 0, -37], "mean_distance_from_Pd_to_its_6_nearest_O_Å": [2.182, 2.184, 2.186]}, "(+1/0)_above_the_valence_band_eV": [2.411, 2.412, 2.408], "(0/-1)_above_the_valence_band_eV": [3.175, 3.135, 3.091]}}, "run_times": ["HSE06 relaxation and search for lower states of the perfect supercell, in the DFT code (170 atoms): 29 s on one H200.", "HSE06 relaxation and search for lower states, in the DFT code, 3 runs (170 atoms): 35 to 45 s each on one H100.", "HSE06 relaxations and searches for lower states under strain of the perfect supercell, in the DFT code, 2 runs (170 atoms): 53 to 57 s each on one H200.", "HSE06 relaxations and searches for lower states under strain of the perfect supercell, in the DFT code (170 atoms): 91 s on one H100.", "HSE06 relaxations and searches for lower states under strain, in the DFT code, 3 runs (170 atoms): 208 to 220 s each on one H100.", "DD-r²SCAN relaxation and search for lower states of the perfect supercell, in the DFT code (170 atoms): 42 s on one H200.", "DD-r²SCAN relaxation and search for lower states, in the DFT code, 3 runs (170 atoms): 49 to 68 s each on one H100.", "r²SCAN relaxation and search for lower states of the perfect supercell, in the DFT code (170 atoms): 139 s on 8 vCPUs (AMD EPYC).", "r²SCAN relaxation and search for lower states, in the DFT code, 3 runs (170 atoms): 511 to 705 s each on 8 vCPUs (Intel Xeon)."]}